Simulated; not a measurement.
{"material": "Fm-3m KBr(110) on F-43m GaP(110)", "family": "junctions of semiconductors and insulators", "design": {"substrate": "GaP", "film": "KBr", "fit": 1}, "method": "One abrupt interface between two stoichiometric slabs in vacuum, at 0 K, with the film strained to the substrate. Indices are on the axes of each space group's standard setting. Each crystal was relaxed beforehand in r²SCAN+rVV10 in VASP. The learned potential PET-MAD ranked its faces and endings, and with D3 chose the arrangement, and but for magnetic metals and some other magnets set the film's thinning and inner displacements and each slab's far face, which DFT holds as they are. r²SCAN+rVV10 in our DFT code (PAW, 480 eV, dipole correction) relaxed up to 6 Å on each side of the interface, and the same atoms of each slab alone, for up to three pairs of endings. The values are those of the pair with the highest work of separation less the cost of its two cuts, which is the potential's less what the bare slabs gain in DFT. Band edges are those of the unstrained bulk crystals in HSE06, plus any spin–orbit shift from r²SCAN in VASP, lined up by the atoms' potentials in each slab's middle, and followed to the interface along any field there.", "check_against_measurements": {"summary": "The valence offsets were compared with published measurements on 103 pairs, whatever face was measured, and the conduction offsets on 40, many of them derived from measured gaps. They were 0.91 and 0.93 eV off (root mean square). Half of the valence offsets were within 0.38 eV, but 19 missed by over 1 eV, and the worst by 3.9 eV. Sorted afterwards, those with a face that is said to be made neutral by a partly filled plane, or with a warning of a field, did no better than predicting no change, and those with a gap of over 6 eV were about 1.2 eV off. The work and the dipole are unchecked. About a fifth of the library was added after this comparison: most of its magnets, ordered alloys and semimetals, every crystal of over 24 atoms, and those with Pr, Nd or a noble gas.", "properties": {"valence offset": {"bar": "missed, with a mean error in a change of 0.92 eV, against a bar of 0.35 and 1.76 for predicting no change", "least_change_taken_as_resolved": "0.95 eV"}, "conduction offset": {"bar": "missed, with a mean error in a change of 0.70 eV, against a bar of 0.35 and 1.42 for predicting no change", "least_change_taken_as_resolved": "0.95 eV"}}}, "known_limit": "Our DFT code often warns that a k-mesh, which is shifted off Γ, lacks the crystal's symmetry. For 107 bulk crystals with that warning, the HSE06 gaps were within 0.1 eV of VASP's. Its effect on the slabs is untested.", "warnings": ["Nothing tests how far the two crystals would react in time, or whether this interface could be grown. Other faces, endings or oxygen contents can give very different values."], "caution": "Some of these results are doubtful; see the notes after them.", "substrate": {"formula": "GaP", "space_group": "F-43m", "lattice_lengths_A": [5.434, 5.434, 5.434], "face": "(110)", "cells_in_the_ending": 1, "outer_planes_before_relaxing": "GaP, GaP at 1.9 Å", "on_the_relaxed_bare_face": "each element's outermost atom lies at a depth of 0.0 Å for P and 0.6 Å for Ga", "hse06_gap_eV": 2.21, "r2scan_rvv10_gap_without_spin_orbit_coupling_eV": 1.79, "spin_orbit_coupling_included": true, "bare_ionisation_energy_eV": 5.75, "bare_electron_affinity_eV": 3.53}, "film": {"formula": "KBr", "space_group": "Fm-3m", "lattice_lengths_A": [6.545, 6.545, 6.545], "face": "(110)", "cells_in_the_ending": 1, "outer_planes_before_relaxing": "KBr, KBr at 2.3 Å", "on_the_relaxed_bare_face": "each element's outermost atom lies at a depth of 0.0 Å for Br and 0.1 Å for K", "note": "The lattice lengths are the unstrained crystal's, and the bare levels the strained film's.", "hse06_gap_eV": 5.52, "r2scan_rvv10_gap_without_spin_orbit_coupling_eV": 5.05, "spin_orbit_coupling_included": true, "bare_ionisation_energy_eV": 6.53, "bare_electron_affinity_eV": 1.02}, "fit": "2 cells of KBr(110) on 3 of GaP(110), with [001] along [1-1-2], in 62.6 Å² and 92 atoms; the film is strained by +1.7% and +1.7% in the plane and −1.1% along its normal", "values": {"valence_offset_eV": -2.93, "conduction_offset_eV": 0.37, "work_of_separation_J_per_m2": 0.32, "shortest_distance_across_A": 2.55, "interface_dipole_eV": -2.14, "alignment": "straddling (type I), with the lower conduction edge in GaP and the higher valence edge in GaP"}, "standard_errors": {}, "definitions": {"valence_offset_eV": "The film's valence edge less the substrate's.", "conduction_offset_eV": "The film's conduction edge less the substrate's.", "work_of_separation_J_per_m2": "The energy to part the interface into two relaxed slabs, with the film still strained.", "shortest_distance_across_A": "The shortest distance between an atom of the substrate and one of the film.", "interface_dipole_eV": "How far joining raises the film's levels against the substrate's, from where a common vacuum level puts them."}, "search": ["the learned potential PET-MAD, with D3's dispersion, relaxed 32 placings, and has a work of separation of 0.32 J/m² for this one", "GaP ends, before relaxing and in one cell of its face, in GaP, GaP at 1.9 Å", "KBr ends, before relaxing and in one cell of its face, in KBr, KBr at 2.3 Å"], "other_endings": [], "bonding": "shortest distance across 2.55 Å (Br–Ga, the film's atom first); contacts within 1.17 times their covalent radii and 0.7 Å of both atoms' shortest: Br–Ga 3.2 per nm² at 2.55–2.76 Å, K–P 3.2 per nm² at 2.99–3.20 Å, K–Ga 1.6 per nm² at 3.56 Å", "structure": {"cell_A": [[3.843, 5.434, 0.0], [-7.685, 5.434, 0.0], [0.0, 0.0, 50.4]], "symbols": "Ga P Ga P Ga P Ga P Ga P Ga P Ga P Ga P Ga P Ga P Ga P Ga P Ga P Ga P Ga P Ga P Ga P Ga P Ga P Ga P Ga P Ga P Ga P Ga P Ga P Ga P Ga P Ga P Ga P Ga P K Br K Br K Br K Br K Br K Br K Br K Br K Br K Br K Br K Br K Br K Br K Br K Br", "substrate_atoms": 60, "positions_from_the_learned_potential_A": [[-1.93, 7.77, 7.8], [-3.85, 6.64, 7.2], [-3.84, 5.44, 9.25], [-5.77, 4.08, 9.33], [-1.92, 8.14, 11.26], [-3.84, 6.77, 11.22], [-3.84, 5.43, 13.16], [-1.92, 9.51, 13.16], [-1.92, 8.15, 15.08], [-3.84, 6.79, 15.08], [-3.84, 5.43, 17.0], [-1.92, 9.51, 17.0], [-1.92, 8.15, 18.92], [-3.84, 6.79, 18.92], [-3.84, 5.43, 20.84], [-1.92, 9.5, 20.84], [-1.96, 8.2, 22.82], [-3.83, 6.78, 22.77], [-3.85, 5.21, 24.51], [-1.93, 9.39, 24.83], [-5.77, 7.77, 7.8], [-0.01, 1.2, 7.2], [-0.0, 0.0, 9.25], [1.92, 4.08, 9.33], [-5.76, 8.14, 11.26], [-0.0, 1.34, 11.22], [0.0, 0.0, 13.16], [1.92, 4.08, 13.16], [1.92, 2.72, 15.08], [0.0, 1.36, 15.08], [0.0, 0.0, 17.0], [1.92, 4.08, 17.0], [1.92, 2.72, 18.92], [0.0, 1.36, 18.92], [-3.84, 10.86, 20.84], [1.92, 4.07, 20.84], [-5.74, 8.15, 22.77], [0.02, 1.37, 22.76], [-3.81, 10.73, 24.54], [1.92, 4.01, 24.73], [-1.93, 2.34, 7.8], [-0.01, 6.64, 7.2], [-0.0, 5.44, 9.25], [-1.92, 4.08, 9.33], [-1.92, 2.7, 11.26], [-0.0, 6.77, 11.22], [0.0, 5.43, 13.16], [-1.92, 4.08, 13.16], [-1.92, 2.72, 15.08], [0.0, 6.79, 15.08], [0.0, 5.43, 17.0], [-1.92, 4.08, 17.0], [-1.92, 2.72, 18.92], [-0.0, 6.79, 18.92], [-0.01, 5.42, 20.82], [-1.93, 4.05, 20.86], [-1.91, 2.69, 22.81], [-0.04, 6.82, 22.74], [-0.05, 5.02, 24.19], [-1.94, 3.89, 24.84], [-1.06, 2.89, 43.14], [0.87, 5.6, 43.2], [-1.05, 6.97, 41.01], [0.87, 1.53, 40.97], [-1.05, 2.89, 38.67], [0.87, 5.6, 38.67], [2.79, 4.25, 36.38], [-2.97, 4.25, 36.38], [-1.05, 2.89, 34.09], [0.87, 5.6, 34.09], [2.79, 4.25, 31.81], [0.87, 1.53, 31.81], [-1.11, 2.8, 29.47], [0.72, 5.56, 29.44], [-5.07, 9.05, 27.62], [0.08, 1.08, 26.92], [-4.9, 5.61, 43.14], [-2.97, 8.32, 43.2], [2.8, 4.25, 41.01], [-2.97, 4.25, 40.97], [-4.89, 5.6, 38.67], [-2.97, 8.32, 38.67], [-1.05, 6.96, 36.38], [0.87, 1.53, 36.38], [-4.89, 5.6, 34.09], [-2.97, 8.32, 34.09], [-1.05, 6.96, 31.81], [-2.97, 4.25, 31.81], [-4.96, 5.61, 29.55], [-2.84, 8.37, 29.71], [-0.56, 7.33, 26.85], [-3.62, 6.32, 26.77]], "relaxed_positions_A": [[-1.93, 7.77, 7.8], [-3.85, 6.64, 7.2], [-3.84, 5.44, 9.25], [-5.77, 4.08, 9.33], [-1.92, 8.14, 11.26], [-3.84, 6.77, 11.22], [-3.84, 5.43, 13.16], [-1.92, 9.51, 13.16], [-1.92, 8.15, 15.08], [-3.84, 6.79, 15.08], [-3.84, 5.43, 17.0], [-1.92, 9.51, 17.0], [-1.92, 8.15, 18.92], [-3.84, 6.79, 18.92], [-3.84, 5.43, 20.84], [-1.92, 9.5, 20.85], [-1.96, 8.2, 22.83], [-3.83, 6.79, 22.78], [-3.84, 5.21, 24.5], [-1.94, 9.39, 24.84], [-5.77, 7.77, 7.8], [-0.01, 1.2, 7.2], [-0.0, 0.0, 9.25], [1.92, 4.08, 9.33], [-5.76, 8.14, 11.26], [-0.0, 1.34, 11.22], [0.0, 0.0, 13.16], [1.92, 4.08, 13.16], [1.92, 2.72, 15.08], [0.0, 1.36, 15.08], [0.0, 0.0, 17.0], [1.92, 4.08, 17.0], [1.92, 2.72, 18.92], [0.0, 1.36, 18.92], [-3.83, 10.86, 20.84], [1.93, 4.07, 20.85], [-5.74, 8.15, 22.78], [0.03, 1.37, 22.76], [-3.82, 10.71, 24.51], [1.92, 4.01, 24.75], [-1.93, 2.34, 7.8], [-0.01, 6.64, 7.2], [-0.0, 5.44, 9.25], [-1.92, 4.08, 9.33], [-1.92, 2.7, 11.26], [-0.0, 6.77, 11.22], [0.0, 5.43, 13.16], [-1.92, 4.08, 13.16], [-1.92, 2.72, 15.08], [0.0, 6.79, 15.08], [0.0, 5.43, 17.0], [-1.92, 4.08, 17.0], [-1.92, 2.72, 18.92], [0.0, 6.79, 18.92], [-0.01, 5.42, 20.82], [-1.93, 4.05, 20.86], [-1.91, 2.7, 22.82], [-0.03, 6.82, 22.75], [-0.05, 5.02, 24.18], [-1.93, 3.89, 24.85], [-1.07, 2.89, 43.14], [0.86, 5.6, 43.2], [-1.06, 6.97, 41.01], [0.86, 1.54, 40.97], [-1.07, 2.89, 38.67], [0.86, 5.6, 38.67], [2.78, 4.25, 36.38], [-2.99, 4.25, 36.38], [-1.07, 2.89, 34.09], [0.86, 5.6, 34.09], [2.78, 4.25, 31.81], [0.86, 1.53, 31.81], [-1.12, 2.81, 29.43], [0.72, 5.56, 29.48], [-5.05, 9.05, 27.62], [0.11, 1.09, 26.97], [-4.91, 5.61, 43.14], [-2.98, 8.32, 43.2], [2.78, 4.25, 41.01], [-2.99, 4.25, 40.97], [-4.91, 5.6, 38.67], [-2.99, 8.32, 38.67], [-1.07, 6.96, 36.38], [0.86, 1.53, 36.38], [-4.91, 5.6, 34.09], [-2.99, 8.32, 34.09], [-1.07, 6.96, 31.81], [-2.99, 4.25, 31.81], [-4.99, 5.62, 29.52], [-2.85, 8.38, 29.75], [-0.55, 7.32, 26.85], [-3.59, 6.3, 26.79]], "largest_force_eV_per_A": 0.037}, "notes_on_the_results": {"warnings": ["The joined cell has rearranged, moving an atom of Br in KBr by 2.2 Å, and another search could end elsewhere."]}, "run_times": ["structure search with the learned potential PET-MAD and D3 (92 atoms): 148 s on 16 vCPUs (AMD EPYC).", "r²SCAN+rVV10 potentials and edges of a bulk crystal in our DFT code, 2 runs (2 atoms): 3 to 4 s each on 16 vCPUs (AMD EPYC).", "HSE06 band edges of a bulk crystal in our DFT code, 2 runs (2 atoms): 8 to 13 s each on 16 vCPUs (Intel Xeon).", "r²SCAN+rVV10 relaxation of a slab in our DFT code, 3 runs (32 to 92 atoms): 22 to 144 s each on 16 vCPUs (AMD EPYC, Intel Xeon).", "r²SCAN+rVV10 single point of a slab in our DFT code, 3 runs (32 to 92 atoms): 12 to 42 s each on 16 vCPUs (AMD EPYC)."]}